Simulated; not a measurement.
{"property": "energy of slip along a plane", "host": "Cd", "host_structure": "hcp", "slip": "slip by 1/3[2 -1 -1 0] on (0 0 0 1)", "series": ["The slip by 1/3[2 -1 -1 0] on (0 0 0 1) in hcp crystals", "Slip in hcp Cd"], "definition": "It's the generalised stacking-fault energy: the excess over the perfect crystal, for each unit of area, as the crystal above a plane slips on that below. Its highest value is the unstable fault energy, and isn't a dislocation's Peierls barrier. On the straight path the atoms and the cell relax only along the normal. Its second half mirrors its first. On the free path they also relax sideways, at right angles to the vector. No atom relaxes along the vector, and the plane keeps its smallest cell, so a lower route may exist.", "method": "r²SCAN, with plane waves and PAW, in a leaning periodic cell of 8 atoms with no vacuum, and one slip plane in its 23 Å. The learned potential PET-MAD mapped 121 shifts, up to 1.0 Å to either side of the straight path. Its lowest route gave the free path's starts. The plane waves faded out smoothly about a cutoff of 390 eV, with Gaussian smearing of 0.2 eV, and energies are taken to zero width. It was relaxed on 16×16×2 (generalised) k-points, and its energy is on 29×29×4 (generalised). The DFT code's search for lower electronic states ran on each final structure, and included magnetic ones. PBEsol, RPBE and LDA repeated the highest points as single points on r²SCAN's structures, at 300, 300 and 300 eV. The structures were scaled by 0.988 for PBEsol, 1.035 for RPBE and 0.973 for LDA, which brings the pure host to that functional's own volume. There is no spin–orbit coupling, and no vibration or temperature. Neighbours are listed out to 3.61 Å, or to 1.22 times the nearest one's distance if that is more.", "known_errors": "The energy of slip hasn't been checked against measurements. Cells half as long again moved six curves' tops by 0.3% on average. A search on a wider grid, with about four times the points, found no lower unbroken path for any of 20 curves drawn at random.", "doubts": ["Some of these results are doubtful; see the notes after them."], "geometry_r2SCAN": {"vector_in_the_printed_cells_ang": [-1.481, 2.565, 0.0], "its_length_ang": 2.962, "gap_between_the_atomic_planes_ang": 2.908}, "straight_path": {"highest_energy_mJ_per_m2": {"r2SCAN": 141, "PBEsol": 158, "RPBE": 68.3, "LDA": 169}, "its_share_of_the_vector": 0.5, "steepest_slope_r2SCAN_GPa": 1.53, "curve_r2SCAN": {"share_of_the_vector": [0.1, 0.2, 0.3, 0.4, 0.5], "energy_mJ_per_m2": [17.2, 58.7, 101, 129, 141], "restoring_stress_GPa": [1.04, 1.43, 1.11, 0.62, 0.0], "expansion_along_the_normal_ang": [0.02, 0.08, 0.14, 0.16], "shortest_distance_across_the_plane_ang": ["Cd–Cd 3.28", "Cd–Cd 3.25", "Cd–Cd 3.26", "Cd–Cd 3.26", "Cd–Cd 3.26"]}, "at_the_highest_point_r2SCAN": {"on_the_coarser_mesh_mJ_per_m2": 130, "nearest_inequivalent_atoms": [{"element": "Cd", "height_ang": -4.48, "neighbours_ang": "6 Cd at 2.962, 3 Cd at 3.347, 3 Cd at 3.375", "bader_charge_e": 0.0}, {"element": "Cd", "height_ang": -1.57, "neighbours_ang": "6 Cd at 2.962, 1 Cd at 3.256, 3 Cd at 3.375", "bader_charge_e": 0.0}], "cell_ang": [[2.962, 0.0, 0.0], [1.481, 2.565, 0.0], [-0.74, 1.282, 23.378]], "atoms_ang": ["Cd 1.481 0.855 1.386", "Cd 2.962 1.710 4.273", "Cd 1.481 0.855 7.150", "Cd 2.962 1.710 10.060", "Cd 0.740 2.137 13.203", "Cd 2.221 2.992 16.113", "Cd 0.740 2.137 18.990", "Cd 2.221 2.992 21.877"]}}, "free_path": {"highest_energy_mJ_per_m2": {"r2SCAN": 69.2, "PBEsol": 73.3, "RPBE": 24.6, "LDA": 80.2}, "its_share_of_the_vector": 0.35, "curve_r2SCAN": {"share_of_the_vector": [0.1, 0.2, 0.3, 0.35, 0.4, 0.5, 0.6, 0.7, 0.8, 0.9], "energy_mJ_per_m2": [16.8, 52.1, 68.2, 69.2, 68.0, 65.0, 68.0, 68.2, 52.1, 16.8], "restoring_stress_GPa": [1.01, 0.91, 0.14, -0.24, 0.0, 0.24, -0.14, -0.91, -1.0], "expansion_along_the_normal_ang": [0.02, 0.06, 0.05, 0.05, 0.06, 0.02], "move_to_the_side_ang": [-0.16, -0.42, -0.51, -0.65, -0.72, -0.65, -0.42, -0.16], "shortest_distance_across_the_plane_ang": ["Cd–Cd 3.29", "Cd–Cd 3.31", "Cd–Cd 3.34", "Cd–Cd 3.33", "Cd–Cd 3.35", "Cd–Cd 3.40", "Cd–Cd 3.35", "Cd–Cd 3.34", "Cd–Cd 3.31", "Cd–Cd 3.29"]}, "at_the_highest_point_r2SCAN": {"on_the_coarser_mesh_mJ_per_m2": 71.4, "nearest_inequivalent_atoms": [{"element": "Cd", "height_ang": -4.4, "neighbours_ang": "6 Cd at 2.962, 2 Cd at 3.361, 2 Cd at 3.365, 2 Cd at 3.390", "bader_charge_e": 0.0}, {"element": "Cd", "height_ang": -1.48, "neighbours_ang": "6 Cd at 2.962, 2 Cd at 3.336, 1 Cd at 3.360, 2 Cd at 3.390", "bader_charge_e": 0.0}, {"element": "Cd", "height_ang": 1.48, "neighbours_ang": "6 Cd at 2.962, 2 Cd at 3.336, 1 Cd at 3.368, 2 Cd at 3.394", "bader_charge_e": 0.0}, {"element": "Cd", "height_ang": 4.41, "neighbours_ang": "6 Cd at 2.962, 3 Cd at 3.366, 1 Cd at 3.370, 2 Cd at 3.394", "bader_charge_e": 0.0}], "cell_ang": [[2.962, 0.0, 0.0], [1.481, 2.565, 0.0], [-0.077, 1.153, 23.298]], "atoms_ang": ["Cd 1.477 0.853 1.428", "Cd 2.955 1.706 4.326", "Cd 1.478 0.853 7.223", "Cd 2.926 1.689 10.138", "Cd 1.441 2.029 13.108", "Cd 2.892 2.867 16.030", "Cd 1.405 2.008 18.930", "Cd 2.883 2.861 21.827"]}}, "perfect_crystal_r2SCAN": {"space_group": "P6_3/mmc (194)", "unstrained_cell_to_which_the_indices_refer": {"a_ang": 2.962, "b_ang": 2.962, "c_ang": 5.816, "alpha": 90.0, "beta": 90.0, "gamma": 120.0}, "bulk_modulus_at_fixed_shape_and_sites_GPa": 57, "atoms": [{"element": "Cd", "neighbours_ang": "6 Cd at 2.962, 6 Cd at 3.373", "bader_charge_e": 0.0}]}, "notes_on_the_results": {"doubts": ["The free path has a cusp or a jump between two of its points, so its true top may lie between them."]}, "run_times": ["r²SCAN relaxation of the perfect crystal, in the DFT code (2 atoms): 18 s on 8 vCPUs (AMD EPYC).", "a search of paths of slip on the learned potential PET-MAD (4 atoms): 29 s on 16 vCPUs (AMD EPYC).", "r²SCAN single points of the perfect crystal, in the DFT code (8 atoms): 57 s on 8 vCPUs (Intel Xeon).", "r²SCAN relaxations and single points along a slip, in the DFT code, 3 runs (8 atoms): 325 to 1,002 s each on 16 vCPUs (Intel Xeon, Intel Xeon 6975P-C, Intel Xeon Platinum 8488C).", "r²SCAN relaxations and single points along a slip, in the DFT code, in which at least one calculation stopped for want of memory (8 atoms): 2,033 s on 16 vCPUs (AMD EPYC).", "PBEsol search for the perfect crystal's volume, in the DFT code (2 atoms): 16 s on 8 vCPUs (Intel Xeon).", "PBEsol single points on r²SCAN's structures, in the DFT code (8 atoms): 105 s on 16 vCPUs (AMD EPYC).", "RPBE search for the perfect crystal's volume, in the DFT code (2 atoms): 25 s on 8 vCPUs (Intel Xeon).", "RPBE single points on r²SCAN's structures, in the DFT code (8 atoms): 272 s on 16 vCPUs (Intel Xeon).", "LDA search for the perfect crystal's volume, in the DFT code (2 atoms): 17 s on 8 vCPUs (Intel Xeon).", "LDA single points on r²SCAN's structures, in the DFT code (8 atoms): 89 s on 16 vCPUs (AMD EPYC)."]}